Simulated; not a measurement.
{"formula": "SiTe2", "space_group": "Ibam", "property": "Bader charges", "method": {"name": "r²SCAN+rVV10, with Bader's analysis of the density", "program": "our DFT code", "known_error": "In our tests on over 100 crystals, our DFT code's and VASP's mean charges of an element differed by 0.01 e in the median, and by about 0.3 e at most, in perchlorates, where our DFT code's match a calculation with all the electrons."}, "notes": ["A Bader charge is not an oxidation state: in a salt it's usually smaller, and in an alloy it also counts how the atoms share the space.", "Our own script averages the atoms' charges, and gives any maximum of the density on a bond between two like atoms of a non-metal or metalloid to those atoms.", "The values leave out spin–orbit coupling.", "The remaining notes are on the crystal's structure and ground state.", "With spin–orbit coupling a gap in r²SCAN+rVV10 is usually too narrow, so it needn't be nearer the real one than the gap without."], "caution": "The crystal's structure or ground state is in some doubt; see the notes after the results.", "values": {"mean_charges_e": {"Si": 0.9, "Te": -0.45}, "mean_basin_volumes_Å3": {"Si": 15.6, "Te": 44.1}}, "structure": {"cell": {"a": 6.79, "b": 9.488, "c": 6.438}, "sites": [["Si", "4a", 0, 0, 0.25], ["Te", "8j", 0.2185, 0.1326, 0]], "relaxed_in": "r²SCAN+rVV10", "starting_structure": "a guess, made by putting other elements into a known structure and scaling its cell"}, "ground_state": {"method": "r²SCAN+rVV10", "program": "our DFT code", "energy_above_hull_meV_per_atom": 32, "magnetic_order": "none"}, "notes_on_the_results": {"notes": ["The remaining notes are on the crystal's structure and ground state.", "The crystal lies 32 meV per atom above another structure of this formula, one built by analogy with a form of SiS₂, in space group P2_1/c, whose strongest bonds, judged by their lengths, form a three-dimensional network.", "In r²SCAN+rVV10, a gap as narrow as this crystal's is often half the real one, or less."]}, "run_times": {"this_property": ["Our DFT code, r²SCAN+rVV10 single point with Bader charges (6 atoms, 192 k-points): 23 s on 4 vCPUs (AMD EPYC)."]}}